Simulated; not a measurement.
{"series": "A film of polar (Pca2₁) Hf₀.₅Zr₀.₅O₂ (111), 6 cation planes thick, at the polar bulk's lattice, between two like electrodes, polarised upwards, with one O vacancy just above cation plane 4 (by its place in the cubic fluorite), on a site that is fourfold in the bulk", "what_changes": "both electrodes", "about": "These values are gathered from the members' own records, and the series may have further members that aren't given here. A pair of members is compared in the methods that have both. The methods disagree on it if two put it in opposite orders, each by more than any stated margin, and it's otherwise too close to tell if one is within that margin. Signs are counted likewise. A percentage is null where the mean size is within the margin. Agreement between methods doesn't show that they're right.", "quantities": [{"quantity": "the energy to make the defect, in eV, against half of O₂", "methods_and_checks": ["Each is a shorted, periodic stack at 0 K, relaxed in r²SCAN+rVV10 in VASP from one domain, with interfaces that the learned potential PET-MAD proposed. The other methods are single points on that structure. The electrodes are strained onto the film, by amounts and in cells that can differ between members. An alloy is one ordered arrangement. A stack with an electrode of pure Fe, Co or Ni has collinear spin, and any other has no spin, even if it's magnetic. A defect can trade electrons with the electrodes, and a charged one is then a sheet of charge, which can cost more than a dilute one would. These energies have no measured values to be checked against. Faces of nearly the same energy can have very different barriers, and the search can miss a lower one. Between HfO₂, Hf₀.₅Zr₀.₅O₂ and ZrO₂ on one electrode, beyond the usual shift between those films, 30% of the barriers differed by over 0.25 eV (14% of their mean), and the worst by 2.5 eV, which can reverse the change on switching. So such a difference may come from the face that was found, and not from the film or electrode."], "members": [{"member": "Ir(111)", "note": "There is one in 45 Å², and the emptied site is 9.7 Å above the bottom cation plane. Its cell has 45 Å², with an electrode strained by up to 2%.", "r²SCAN+rVV10": 6.43, "PBEsol": 5.88, "LDA": 6.35, "RPBE": 5.4}, {"member": "Pt(111)", "note": "There is one in 45 Å², and the emptied site is 9.8 Å above the bottom cation plane. Its cell has 45 Å², with an electrode strained by up to 3%. It has doubts on a distorted electrode and a change in the film itself.", "r²SCAN+rVV10": 6.13, "PBEsol": 5.69, "LDA": 6.17, "RPBE": 5.12}, {"member": "Rh(111)", "note": "There is one in 45 Å², and the emptied site is 9.8 Å above the bottom cation plane. Its cell has 45 Å², with an electrode strained by up to 3%.", "r²SCAN+rVV10": 6.48, "PBEsol": 5.93, "LDA": 6.39, "RPBE": 5.44}, {"member": "Ru(0001)", "note": "There is one in 45 Å², and the emptied site is 9.7 Å above the bottom cation plane. Its cell has 45 Å², with an electrode strained by up to 3%.", "r²SCAN+rVV10": 6.52, "PBEsol": 5.99, "LDA": 6.47, "RPBE": 5.47}], "agreement": {"margin": 0.05, "all methods": {"on_each_member's_sign": {"agree": 4, "disagree": 0}, "on_each_pair's_order": {"agree": 4, "disagree": 0, "too_close_to_tell": 2}}, "PBEsol against r²SCAN+rVV10": {"on_each_member's_sign": {"agree": 4, "disagree": 0}, "on_each_pair's_order": {"agree": 4, "disagree": 0, "too_close_to_tell": 2}, "mean_difference": -0.517, "mean_absolute_difference_as_percent_of_the_mean_size": 8.1, "mean_absolute_difference_in_changes_between_members_as_percent_of_their_mean_size": 28.7}, "LDA against r²SCAN+rVV10": {"on_each_member's_sign": {"agree": 4, "disagree": 0}, "on_each_pair's_order": {"agree": 4, "disagree": 0, "too_close_to_tell": 2}, "mean_difference": -0.045, "mean_absolute_difference_as_percent_of_the_mean_size": 1.0, "mean_absolute_difference_in_changes_between_members_as_percent_of_their_mean_size": 34.4}, "RPBE against r²SCAN+rVV10": {"on_each_member's_sign": {"agree": 4, "disagree": 0}, "on_each_pair's_order": {"agree": 4, "disagree": 0, "too_close_to_tell": 2}, "mean_difference": -1.03, "mean_absolute_difference_as_percent_of_the_mean_size": 16.2, "mean_absolute_difference_in_changes_between_members_as_percent_of_their_mean_size": 10.7}}}]}